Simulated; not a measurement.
{"formula": "Sc5Ir6Sn", "space_group": "Immm", "property": "Bader charges", "method": {"name": "r²SCAN, with Bader's analysis of the density", "program": "our DFT code", "known_error": "In our tests on over 100 crystals, our DFT code's and VASP's mean charges of an element differed by 0.01 e in the median, and by about 0.3 e at most, in perchlorates, where our DFT code's match a calculation with all the electrons."}, "notes": ["Sites are numbered by element in the order of the structure's list, and are given only where an element's atoms differ by 0.05 e or more.", "A Bader charge is not an oxidation state: in a salt it's usually smaller, and in an alloy it also counts how the atoms share the space.", "Our own script averages the atoms' charges, and gives any maximum of the density on a bond between two like atoms of a non-metal or metalloid to those atoms.", "Electrons between the atoms, as in an electride, count as an atom's unless the density has a maximum there.", "The values leave out spin–orbit coupling."], "caution": "The crystal's structure or ground state is in some doubt; see the notes after the results.", "values": {"mean_charges_e": {"Sc": 1.64, "Ir": -1.49, "Sn": 0.74}, "charges_of_unlike_sites_e": {"Ir1": -1.44, "Ir2": -1.52}, "mean_basin_volumes_Å3": {"Sc": 9.4, "Ir": 22.8, "Sn": 15.5}}, "structure": {"cell": {"a": 4.582, "b": 6.323, "c": 13.763}, "sites": [["Sc", "2a", 0, 0, 0], ["Sc", "4i", 0, 0, 0.3354], ["Sc", "4j", 0.5, 0, 0.1679], ["Ir", "4h", 0, 0.2543, 0.5], ["Ir", "8l", 0, 0.2484, 0.1675], ["Sn", "2d", 0.5, 0, 0.5]], "relaxed_in": "r²SCAN", "starting_structure": "a guess, made by putting other elements into another crystal's structure, and relaxing or resizing it with learned potentials"}, "ground_state": {"method": "r²SCAN", "program": "our DFT code", "energy_above_hull_meV_per_atom": 33, "magnetic_order": "ferromagnetic", "kind_of_order_is_decided_in_this_method": false}, "notes_on_the_results": {"notes": ["The remaining notes are on the crystal's structure and ground state.", "The magnetic order is undecided, since the lowest states are too close to rank with confidence. DFT often gives a metal weak moments that the real one lacks, so this one's may not be real.", "The moments vanish in a run with spin–orbit coupling, so the magnetic order that is given may exist only without it."]}, "run_times": {"this_property": ["Our DFT code, r²SCAN single point with Bader charges (12 atoms, 480 k-points, spin-polarised): 41 s on 16 vCPUs (AMD EPYC)."]}}